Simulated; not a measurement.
{"reaction": "TiH3F + SiH4 → TiH4 + SiH3F", "what": "Exchange of ligands in the gas: F on Ti changes places with H on the Si of SiH4.", "about": "One reaction of two uncharged molecules in the gas. The first is a precursor for atomic layer or chemical vapour deposition, a fragment of one or the product of its earlier exchanges, and the other a co-reactant, etchant, by-product or radical that it may meet. Such reactions run where doses overlap, and are only analogues of those on a surface. The reaction was listed by rule, so the same pair may react faster in another way, and its molecules may never have been made. Each is taken as a monomer, though some, such as BH3 and many of Al's, dimerise. Formulas show which atoms are joined, and no multiple bonds.", "method": {"program": "PySCF 2.15.1, in Gaussian basis sets with density fitting. Elements beyond Kr have scalar-relativistic core potentials, and lighter ones no relativity.", "search": "The learned potential OrbMol-v2 searched each molecule's shapes, conformers and spins. It sought the path from random guesses with the bonds half made, and by drawing the free molecules together, and followed each saddle down on both sides. Isomers of one complex are taken to interconvert freely.", "structures": "The lowest few forms of each molecule and the lowest path's saddles were relaxed in ωB97X-D3(BJ), in def2-TZVP with def2-SVP on C and H. So were that path's intermediates, and the reactants' complex and the deepest one where the potential binds them by over 34 kJ/mol, in one whole spin. That functional also gave the harmonic vibrations (by finite differences), the dipoles, the Mayer bond orders and the Hirshfeld charges, whose free atoms are spherical, spin-restricted Hartree–Fock ones.", "energies": "Single points on those structures in def2-TZVPD, with no counterpoise correction. ωB97M-V is the main method, and each molecule has the spin that is lowest in it. Open shells are unrestricted, and so is a singlet saddle, pair's complex or molecule with a partly filled d shell, where ωB97X-D3(BJ) finds that lower. Those states were tested for stability only in that functional, from which the others start. The d⁰ molecules of Cr, Ru and Os were tested too, unless a doubt says otherwise, but are taken as open shells only where all four functionals prefer that by 8 kJ/mol or more, since exact exchange favours it. Other singlet molecules are restricted and untested. r²SCAN has no exact exchange, and usually puts barriers too low. Spin–orbit coupling is left out, but for the levels of free O, OH and halogen atoms, which are from separate first-order PBE0 runs in our DFT code.", "CCSD(T)": "On restricted Hartree–Fock orbitals with a frozen core, in def2-TZVPP, plus MP2's change on going to def2-QZVPP. It isn't extrapolated to a complete basis. Transition metals' outer s and p shells, and the d shells of Ga to Br and In to I, are correlated in these valence bases with no counterpoise correction, which overbinds their saddles and complexes (by up to 26 kJ/mol, or 39%, in a few tests in MP2).", "thermal_terms": "Ideal gases at 1 bar, of rigid rotors with unscaled harmonic vibrations, each in one conformer. The entropy of modes under about 100 cm⁻¹ is damped by Grimme's formula. All the methods share these terms.", "rates": "Transition-state theory from the free reactants over each saddle, with Eckart's tunnelling. That is in series with their meeting, as hard spheres 5 Å across, and with the products' parting, by detailed balance with such a meeting (or for a single product, with its falling apart at kT/h). They're forward rates, in the limit of high pressure, with any complex in a steady state. An error of 10 kJ/mol changes one eightfold at 300 °C. The shared entropies' error can be tenfold too, and isn't in the spread."}, "known_errors": ["Against measurements on small molecules, ωB97M-V missed three of our five marks. Its reaction enthalpies are off by 7 kJ/mol on average (8%) in 27 cases with no transition metal, which passed, and by 20 (24%) in 14 with one, which missed. Its 16 rates of abstraction are off threefold on average, which passed. Its 12 other rates are off twentyfold, and their changes between like cases by 106%, which missed. The worst are its only two of transition metals: Ti(NMe2)4 with NH3 is ten million times too slow, for no known reason, and Fe(CO)4 with H2, which changes spin, 20,000 times too fast. Its 20 activation energies are off by 7 kJ/mol (42%), which missed. In that order CCSD(T), which lacks that Ti case, is off by 6%, 16%, elevenfold, eightfold and 21%. Four more cases have no calculated rate. Nearly all the rates are of silanes and germanes, and none is of Mo, W, Ru, Rh or Ir, nor of an exchange between centres, a silylation, an addition to an oxo or a transfer of O.", "In 47 random cases with a rate, most of them small, a separate search from other random starts gave one over ten times higher in 1 (2%), by 300,000 times, and over ten times lower in 2.", "DFT refines only the potential's lowest saddle for a stage, unless that fails. "], "molecules": {"TiH3F": {"spin": "singlet", "reacting_bonds": ["Ti–F 1.74 Å, order 1.00"], "dipole_D": 0.71, "symmetry_number": 3}, "SiH4": {"spin": "singlet", "reacting_bonds": ["Si–H 1.48 Å, order 0.96"], "charges_e": ["Si +0.29"], "dipole_D": 0.0, "symmetry_number": 12}, "TiH4": {"spin": "singlet", "reacting_bonds": ["Ti–H 1.69 Å, order 0.97"], "dipole_D": 0.0, "symmetry_number": 12}, "SiH3F": {"spin": "singlet", "reacting_bonds": ["Si–F 1.61 Å, order 1.06"], "charges_e": ["Si +0.43"], "dipole_D": 1.32, "symmetry_number": 3}}, "reaction_enthalpy_at_298_K_kJ_mol": {"ωB97M-V": 119.1, "PW6B95-D3(BJ)": 122.7, "PBE0-D3(BJ)": 127.8, "r²SCAN-D4": 132.7, "CCSD(T)": 121.7, "range": "13.6 kJ/mol, 11% of their mean size", "signs": "agree"}, "of_which_zero_point_kJ_mol": -3.6, "reaction_entropy_at_298_K_J_mol_K": 0.4, "ωB97M-V_reaction_free_energy_at_1_bar_kJ_mol": {"100 °C": 119.0, "200 °C": 118.9, "300 °C": 118.8, "400 °C": 118.7}, "paths": [{"whole_spin": "singlet", "tries": 192, "path": "The lowest found. A lower one may exist.", "stages": [{"saddle_between": "the reactants' complex and the products' complex, by descents in DFT", "imaginary_mode_cm-1": "236i", "enthalpy_over_the_free_reactants_at_298_K_kJ_mol": {"ωB97M-V": 94.5, "PW6B95-D3(BJ)": 89.4, "PBE0-D3(BJ)": 89.4, "r²SCAN-D4": 91.8, "CCSD(T)": 87.8, "range": "6.7 kJ/mol, 7% of their mean size", "signs": "agree"}, "of_which_zero_point_kJ_mol": 6.4, "entropy_at_298_K_J_mol_K": -124.5, "parting": ["Ti–F 1.96 Å, order 0.39", "Si–H 1.72 Å, order 0.45"], "forming": ["Ti–H 1.79 Å, order 0.51", "Si–F 1.83 Å, order 0.56"], "other_bonds_between_the_two": ["Ti–Si 2.91 Å, order 0.22"], "charge_on_the_first_reactants_atoms_e": -0.02, "structure_Å": "Ti 0.00 0.00 0.00; F 1.45 -0.16 1.31; H 0.33 1.50 -0.65; H -1.56 -0.16 0.68; H -0.02 -0.25 -1.64; Si 2.30 -1.65 0.66; H 0.90 -1.50 -0.33; H 3.11 -1.32 -0.54; H 1.87 -3.07 0.76; H 3.21 -1.49 1.84"}], "lowest_complexes_found": [{"what": "the products' complex", "enthalpy_over_the_free_reactants_at_298_K_kJ_mol": {"ωB97M-V": 60.0, "PW6B95-D3(BJ)": 44.0, "PBE0-D3(BJ)": 42.7, "r²SCAN-D4": 48.4, "range": "17.3 kJ/mol, 35% of their mean size", "signs": "agree"}, "entropy_at_298_K_J_mol_K": -141.1, "parting": ["Ti–F 3.67 Å, order 0.02", "Si–H 3.36 Å, order 0.00"], "forming": ["Ti–H 1.70 Å, order 0.96", "Si–F 1.61 Å, order 1.09"], "other_bonds_between_the_two": ["Ti–Si 2.45 Å, order 0.62", "Ti–H 1.95 Å, order 0.29", "Ti–H 1.95 Å, order 0.29", "H–Si 1.73 Å, order 0.45"], "charge_on_the_first_reactants_atoms_e": -0.14}]}], "rates": {"°C": [100, 200, 300, 400], "log10_rate_constant_cm3_per_molecule_and_s": {"ωB97M-V": [-26.4, -23.3, -21.3, -19.8], "PW6B95-D3(BJ)": [-26.5, -23.0, -20.9, -19.5], "PBE0-D3(BJ)": [-27.2, -23.5, -21.1, -19.6], "r²SCAN-D4": [-27.9, -24.0, -21.5, -19.9], "CCSD(T)": [-26.4, -22.9, -20.8, -19.4], "range": [1.5, 1.1, 0.7, 0.5]}, "ωB97M-V_log10_chance_per_collision": [-17.1, -14.0, -12.0, -10.6], "ωB97M-V_limited_at_300_°C_by": "a saddle", "ωB97M-V_tunnelling_factor_at_the_highest_saddle": [1.0, 1.0, 1.0, 1.0]}, "run_times": ["search over shapes, conformers and spins, with the learned potential OrbMol-v2, 4 runs (5 atoms): 13 to 27 s each on 4 vCPUs (AMD EPYC, Intel Xeon).", "ωB97X-D3(BJ) relaxations and vibrations, and single points in four functionals, in PySCF, 4 runs (5 atoms): 24 to 56 s each on 4 vCPUs (AMD EPYC).", "search for a reaction's path, with the learned potential OrbMol-v2, 2 runs (10 atoms): 184 to 379 s each on 16 vCPUs (AMD EPYC).", "ωB97X-D3(BJ) saddle search and vibrations, and single points in four functionals, in PySCF (10 atoms): 428 s on 8 vCPUs (AMD EPYC).", "ωB97X-D3(BJ) relaxation of a complex, its vibrations, and single points in four functionals, in PySCF (10 atoms): 166 s on 8 vCPUs (AMD EPYC).", "CCSD(T) in a triple-zeta basis, and MP2 in that and a quadruple-zeta one, in PySCF (10 atoms): 306 s on 8 vCPUs (AMD EPYC).", "CCSD(T) in a triple-zeta basis, and MP2 in that and a quadruple-zeta one, in PySCF, 4 runs (5 atoms): 18 to 86 s each on 4 vCPUs (AMD EPYC)."]}